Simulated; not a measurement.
{"formula": "Sr2Nb2O7", "space_group": "Cmcm", "property": "core-level binding energy in X-ray photoemission", "of": {"line": "Sr 3d5/2"}, "method": {"name": "HSE06 without the valence electrons' spin–orbit coupling, with a core electron taken out of one atom in a supercell of 88 atoms, and the valence electrons relaxed (ΔSCF)", "program": "dft", "known_error": "In our tests without moments, this calculation in HSE06 put 15 measured lines of elements past Ti too low by 0.4 to 2.8 eV, so only differences between one element's crystals should be set against measurements."}, "notes": ["The hole leaves the supercell charged. The DFT code adds 0.40 eV for its periodic images, with the electrons' permittivity of 4.2 to 4.7 that it gives in r²SCAN.", "Counted from the valence band's top, an energy tells as much of that top as of the atom's charge, and a spectrum that is counted from the Fermi level would lie higher.", "The sites of Sr are numbered as the structure lists them, and a value without a site is the mean over its atoms.", "The energies are the calculation's own, with no measured line to set their scale. In the supercell, the DFT code's search for a lower state of the electrons was off. Satellites, vibrations and surfaces are left out.", "The remaining notes are on the crystal's structure and ground state.", "The gap in r²SCAN is typically 20 to 30% too narrow, by our tests."], "values": {"binding_energy_from_the_valence_band_top_eV": 129.63, "binding_energy_from_the_valence_band_top_by_site_eV": {"Sr1": 129.51, "Sr2": 129.75}, "counted_from": "the valence band's top"}, "structure": {"cell": {"a": 3.968, "b": 27.192, "c": 5.706}, "sites": [["Sr", "4c", 0, 0.2881, 0.25], ["Sr", "4c", 0, 0.5528, 0.25], ["Nb", "4c", 0, 0.1608, 0.25], ["Nb", "4c", 0, 0.9444, 0.25], ["O", "4a", 0, 0, 0], ["O", "4c", 0, 0.4528, 0.25], ["O", "4c", 0, 0.6504, 0.25], ["O", "8f", 0, 0.0997, 0.0071], ["O", "8f", 0, 0.2072, 0.0117]], "relaxed_in": "r²SCAN", "starting_structure": "a guess, made by putting other elements into another crystal's structure, and relaxing or resizing it with learned potentials"}, "ground_state": {"method": "r²SCAN", "program": "dft", "energy_above_hull_meV_per_atom": 6, "magnetic_order": "none"}, "notes_on_the_results": {"notes": ["The same calculation in plain r²SCAN gives a mean of 131.73 eV. Part of that difference is the core's own, and alike in all of the element's crystals.", "The remaining notes are on the crystal's structure and ground state.", "The crystal lies 6 meV per atom above another structure of this formula, in space group Pna2_1."]}, "run_times": {"this_property": ["HSE06 single point (22 atoms, 16 k-points): 20 s on 16 vCPUs (AMD EPYC).", "r²SCAN DFPT permittivity and Born charges with their ground state (22 atoms, 80 k-points, further k-points of its own for the field's response): 28 s on 16 vCPUs (AMD EPYC).", "pydefect, image-charge correction: 2 s on 4 vCPUs (AMD EPYC).", "HSE06 ΔSCF core-level binding energy from a ground state and a spin-polarised core-hole run, 2 runs (88 atoms, 4 k-points): 29 to 33 min each on 32 vCPUs (AMD EPYC).", "r²SCAN single point (22 atoms, 16 k-points): 8 s on 4 vCPUs (AMD EPYC).", "r²SCAN ΔSCF core-level binding energy from a ground state and a spin-polarised core-hole run, 2 runs (88 atoms, 4 k-points): 75 to 82 s each on 16 vCPUs (AMD EPYC).", "Together these used 34 vCPU-hours."]}}